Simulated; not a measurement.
{"material": "Pmn2₁ Cu₂MgSiS₄(010) on I4₁/a CaZnF₄(101)", "family": "junctions of semiconductors and insulators", "design": {"substrate": "CaZnF4", "film": "Cu2MgSiS4", "fit": 1}, "method": "One abrupt interface between two stoichiometric slabs in vacuum, at 0 K, with the film strained to the substrate. Indices are on the axes of each space group's standard setting. Each crystal was relaxed beforehand in r²SCAN+rVV10 in VASP. The learned potential PET-MAD ranked its faces and endings, and with D3 chose the arrangement, and but for magnetic metals and some other magnets set the film's thinning and inner displacements and each slab's far face, which DFT holds as they are. r²SCAN+rVV10 in our DFT code (PAW, 480 eV, dipole correction) relaxed up to 6 Å on each side of the interface, and the same atoms of each slab alone, for up to three pairs of endings. The values are those of the pair with the highest work of separation less the cost of its two cuts, which is the potential's less what the bare slabs gain in DFT. Band edges are those of the unstrained bulk crystals in HSE06, plus any spin–orbit shift from r²SCAN in VASP, lined up by the atoms' potentials in each slab's middle, and followed to the interface along any field there.", "check_against_measurements": {"summary": "The valence offsets were compared with published measurements on 103 pairs, whatever face was measured, and the conduction offsets on 40, many of them derived from measured gaps. They were 0.91 and 0.93 eV off (root mean square). Half of the valence offsets were within 0.38 eV, but 19 missed by over 1 eV, and the worst by 3.9 eV. Sorted afterwards, those with a face that is said to be made neutral by a partly filled plane, or with a warning of a field, did no better than predicting no change, and those with a gap of over 6 eV were about 1.2 eV off. The work and the dipole are unchecked. About a fifth of the library was added after this comparison: most of its magnets, ordered alloys and semimetals, every crystal of over 24 atoms, and those with Pr, Nd or a noble gas.", "properties": {"valence offset": {"bar": "missed, with a mean error in a change of 0.92 eV, against a bar of 0.35 and 1.76 for predicting no change", "least_change_taken_as_resolved": "0.95 eV"}, "conduction offset": {"bar": "missed, with a mean error in a change of 0.70 eV, against a bar of 0.35 and 1.42 for predicting no change", "least_change_taken_as_resolved": "0.95 eV"}}}, "known_limit": "Our DFT code often warns that a k-mesh, which is shifted off Γ, lacks the crystal's symmetry. For 107 bulk crystals with that warning, the HSE06 gaps were within 0.1 eV of VASP's. Its effect on the slabs is untested.", "warnings": ["Nothing tests how far the two crystals would react in time, or whether this interface could be grown. Other faces, endings or oxygen contents can give very different values."], "caution": "Some of these results are doubtful; see the notes after them.", "substrate": {"formula": "CaZnF4", "space_group": "I4_1/a", "lattice_lengths_A": [5.239, 5.239, 10.921], "face": "(101)", "cells_in_the_ending": 1, "outer_planes_before_relaxing": "F, Zn at 0.4 Å, F at 0.9 Å, F at 1.2 Å", "on_the_relaxed_bare_face": "each element's outermost atom lies at a depth of 0.0 Å for F, 0.8 Å for Zn and 1.4 Å for Ca", "hse06_gap_eV": 7.82, "r2scan_rvv10_gap_without_spin_orbit_coupling_eV": 6.02, "spin_orbit_coupling_included": true, "bare_ionisation_energy_eV": 10.13, "bare_electron_affinity_eV": 2.31}, "film": {"formula": "Cu2MgSiS4", "space_group": "Pmn2_1", "lattice_lengths_A": [7.507, 6.385, 6.154], "face": "(010)", "cells_in_the_ending": 1, "outer_planes_before_relaxing": "Cu₂S₂, MgSiS at 1.0 Å, S at 1.3 Å", "on_the_relaxed_bare_face": "each element's outermost atom lies at a depth of 0.0 Å for S, 0.7 Å for Cu, 1.0 Å for Si and 1.1 Å for Mg", "note": "The lattice lengths are the unstrained crystal's, and the bare levels the strained film's.", "hse06_gap_eV": 3.11, "r2scan_rvv10_gap_without_spin_orbit_coupling_eV": 2.24, "spin_orbit_coupling_included": true, "bare_ionisation_energy_eV": 6.03, "bare_electron_affinity_eV": 2.93}, "fit": "2 cells of Cu₂MgSiS₄(010) on 3 of CaZnF₄(101), with [10-1] along [1-3-1], in 95.2 Å² and 240 atoms; the film is strained by +4.7% and −1.6% in the plane and −1.8% along its normal", "values": {"valence_offset_eV": 3.92, "conduction_offset_eV": -0.8, "work_of_separation_J_per_m2": 0.55, "shortest_distance_across_A": 1.89, "interface_dipole_eV": -0.18, "alignment": "straddling (type I), with the lower conduction edge in Cu₂MgSiS₄ and the higher valence edge in Cu₂MgSiS₄"}, "standard_errors": {}, "definitions": {"valence_offset_eV": "The film's valence edge less the substrate's.", "conduction_offset_eV": "The film's conduction edge less the substrate's.", "work_of_separation_J_per_m2": "The energy to part the interface into two relaxed slabs, with the film still strained.", "shortest_distance_across_A": "The shortest distance between an atom of the substrate and one of the film.", "interface_dipole_eV": "How far joining raises the film's levels against the substrate's, from where a common vacuum level puts them."}, "search": ["the learned potential PET-MAD, with D3's dispersion, relaxed 64 placings of 2 pairs of endings, and has a work of separation of 0.62 J/m² for this one", "CaZnF₄ ends, before relaxing and in one cell of its face, in F, Zn at 0.4 Å, F at 0.9 Å, F at 1.2 Å", "Cu₂MgSiS₄ ends, before relaxing and in one cell of its face, in Cu₂S₂, MgSiS at 1.0 Å, S at 1.3 Å"], "other_endings": ["in the same DFT with CaZnF₄ ending in CaF, F at 0.5 Å, F at 0.8 Å, Zn at 1.3 Å, which ranks 0.20 J/m² behind: valence offset +3.94 eV, conduction offset −0.78 eV, dipole +1.43 eV and work of separation 0.42 J/m², with a bare ionisation energy of 8.54 eV for CaZnF₄ and Mg–F nearest across (its joined cell's furthest atom, of F, moved 1.53 Å; less sure, for a rearranged joined cell and the start of a reaction or of mixing)"], "bonding": "shortest distance across 1.89 Å (Mg–F, the film's atom first); contacts within 1.17 times their covalent radii and 0.7 Å of both atoms' shortest: Mg–F 2.1 per nm² at 1.89–1.98 Å, S–Zn 2.1 per nm² at 2.26–2.32 Å", "structure": {"cell_A": [[7.859, 6.056, 0.0], [-7.859, 6.056, 0.0], [0.0, 0.0, 50.4]], "symbols": "F Zn F F Ca F F Ca F F Zn F F Zn F F Ca F F Ca F F Zn F F Zn F F Ca F F Ca F F Zn F F Zn F F Ca F F Ca F F Zn F F Zn F F Ca F F Ca F F Zn F F Zn F F Ca F F Ca F F Zn F F Zn F F Ca F F Ca F F Zn F F Zn F F Ca F F Ca F F Zn F F Zn F F Ca F F Ca F F Zn F F Zn F F Ca F F Ca F F Zn F F Zn F F Ca F F Ca F F Zn F F Zn F F Ca F F Ca F F Zn F S S Cu Cu S Si Mg S S Mg Si S Cu Cu S S S S Cu Cu S Si Mg S S Mg Si S Cu Cu S S S S Cu Cu S Si Mg S S Mg Si S Cu Cu S S S S Cu Cu S Si Mg S S Mg Si S Cu Cu S S S S Cu Cu S Si Mg S S Mg Si S Cu Cu S S S S Cu Cu S Si Mg S S Mg Si S Cu Cu S S", "substrate_atoms": 144, "positions_from_the_learned_potential_A": [[-1.85, 6.35, 6.85], [2.41, 7.75, 7.65], [1.07, 9.29, 7.7], [3.54, 9.33, 7.91], [-5.75, 5.13, 8.25], [0.83, 6.88, 8.38], [-1.77, 6.92, 9.41], [-0.24, 8.72, 9.5], [-4.11, 4.82, 10.07], [1.17, 10.41, 10.3], [2.35, 6.12, 10.83], [1.16, 7.67, 11.04], [-1.37, 8.72, 11.5], [2.53, 10.09, 11.74], [-1.66, 6.13, 12.32], [-4.28, 5.47, 12.64], [0.0, 7.58, 13.04], [1.27, 9.55, 13.15], [-3.89, 3.14, 14.1], [0.0, 11.17, 14.22], [1.66, 7.23, 14.61], [-0.95, 6.57, 14.93], [2.62, 8.71, 15.4], [1.27, 10.03, 15.83], [-3.89, 4.94, 16.15], [0.0, 6.25, 16.58], [3.57, 8.4, 17.05], [0.95, 7.74, 17.36], [0.0, 9.85, 17.76], [-6.59, 5.76, 17.87], [-3.89, 5.41, 18.83], [2.62, 7.38, 18.94], [1.66, 9.5, 19.34], [-0.95, 8.83, 19.65], [-5.27, 4.98, 20.08], [-1.41, 6.15, 20.51], [1.36, 7.17, 20.84], [0.08, 8.55, 21.26], [-4.29, 4.45, 21.71], [0.91, 10.1, 22.05], [-2.64, 6.03, 22.43], [-1.39, 8.01, 22.36], [1.29, 7.79, 23.34], [2.53, 9.7, 23.64], [-6.46, 5.61, 24.19], [-3.93, 5.32, 24.3], [0.04, 7.09, 24.67], [-0.97, 8.72, 24.87], [-7.09, 6.35, 6.85], [-2.82, 7.75, 7.65], [3.69, 3.23, 7.7], [-1.7, 9.33, 7.91], [4.73, 5.13, 8.25], [-4.41, 6.88, 8.38], [0.85, 0.86, 9.41], [2.38, 2.66, 9.5], [-1.5, 10.87, 10.07], [3.79, 4.35, 10.3], [-2.89, 6.12, 10.83], [-4.08, 7.67, 11.04], [1.25, 2.66, 11.5], [5.15, 4.04, 11.74], [-6.9, 6.13, 12.32], [6.19, 5.47, 12.64], [-5.24, 7.58, 13.04], [3.89, 3.5, 13.15], [-1.27, 9.2, 14.1], [2.62, 5.12, 14.22], [-3.57, 7.23, 14.61], [-6.19, 6.57, 14.93], [-2.62, 8.71, 15.4], [3.89, 3.97, 15.83], [-1.27, 10.99, 16.15], [-5.24, 6.25, 16.58], [-1.66, 8.4, 17.05], [-4.28, 7.74, 17.36], [2.62, 3.79, 17.76], [3.89, 5.76, 17.87], [6.59, 5.41, 18.83], [-2.62, 7.38, 18.94], [4.28, 3.44, 19.34], [1.66, 2.78, 19.65], [5.19, 4.96, 20.07], [-6.59, 6.29, 20.61], [-3.99, 7.13, 20.84], [2.63, 2.49, 21.29], [-1.67, 10.77, 21.71], [3.58, 3.99, 22.0], [-0.06, 0.07, 22.51], [1.44, 1.98, 22.82], [-3.76, 7.82, 23.4], [-2.47, 9.67, 23.55], [4.05, 5.48, 24.16], [6.59, 5.39, 24.3], [-5.13, 6.96, 24.4], [2.45, 2.39, 25.57], [3.39, 6.35, 6.85], [-0.2, 1.7, 7.65], [-1.55, 3.23, 7.7], [0.92, 3.27, 7.91], [-0.51, 5.13, 8.25], [6.07, 6.88, 8.38], [3.47, 6.92, 9.41], [-2.86, 2.66, 9.5], [1.12, 4.82, 10.07], [-1.45, 4.35, 10.3], [7.58, 6.12, 10.83], [-1.46, 1.61, 11.04], [3.87, 8.72, 11.5], [-0.09, 4.04, 11.74], [3.57, 6.13, 12.32], [0.95, 5.47, 12.64], [5.24, 7.58, 13.04], [-1.35, 3.5, 13.15], [1.35, 3.14, 14.1], [-2.62, 5.12, 14.22], [-0.95, 1.17, 14.61], [4.28, 6.57, 14.93], [0.0, 2.66, 15.4], [-1.35, 3.97, 15.83], [1.35, 4.94, 16.15], [5.24, 6.25, 16.58], [0.95, 2.34, 17.05], [-1.66, 1.68, 17.36], [-2.62, 3.79, 17.76], [-1.35, 5.76, 17.87], [1.35, 5.41, 18.83], [0.0, 1.33, 18.94], [-0.95, 3.44, 19.34], [-3.57, 2.78, 19.65], [-0.01, 4.93, 20.06], [3.96, 6.36, 20.65], [-1.24, 1.29, 20.99], [-2.73, 2.5, 21.34], [0.95, 4.57, 21.73], [-1.69, 3.92, 22.13], [2.58, 6.04, 22.54], [4.11, 7.96, 22.97], [-1.14, 1.88, 23.84], [0.03, 3.76, 23.62], [-1.17, 5.67, 24.1], [1.34, 5.38, 24.4], [5.32, 6.87, 24.61], [2.57, 8.74, 25.62], [-3.54, 4.39, 43.55], [0.79, 4.39, 43.55], [4.48, 8.34, 42.86], [0.62, 2.29, 42.87], [2.55, 7.22, 42.69], [-5.31, 5.06, 42.55], [-1.37, 4.98, 42.45], [-1.38, 1.42, 42.33], [-5.31, 4.47, 40.46], [2.55, 8.06, 40.37], [-1.38, 2.05, 40.28], [-1.38, 4.18, 40.12], [4.49, 5.08, 39.4], [0.62, 11.13, 39.41], [4.72, 7.35, 39.31], [0.38, 1.29, 39.31], [-3.54, 4.33, 37.22], [0.79, 4.33, 37.22], [4.52, 8.11, 37.14], [0.55, 2.06, 37.14], [2.54, 7.21, 36.39], [-5.3, 5.08, 36.24], [-1.37, 5.03, 36.16], [-1.39, 1.43, 36.07], [-5.32, 4.46, 34.19], [2.55, 8.06, 34.11], [-1.37, 2.05, 34.02], [-1.38, 4.18, 33.88], [4.48, 5.09, 33.12], [0.59, 11.13, 33.12], [4.72, 7.36, 33.05], [0.39, 1.3, 33.05], [-3.55, 4.32, 30.96], [0.79, 4.32, 30.95], [4.45, 8.08, 30.86], [0.61, 2.04, 30.86], [2.56, 7.22, 29.91], [-5.3, 5.1, 29.99], [-1.39, 4.97, 29.88], [-1.4, 1.36, 29.93], [-5.3, 4.42, 27.97], [2.55, 8.12, 27.39], [-1.35, 1.85, 27.85], [-1.43, 3.98, 27.58], [4.6, 5.03, 27.4], [0.54, 11.15, 27.35], [4.77, 7.15, 26.85], [0.27, 1.13, 26.78], [4.31, 4.39, 43.55], [0.79, 10.45, 43.55], [-3.38, 8.34, 42.86], [0.62, 8.35, 42.87], [-5.31, 7.22, 42.69], [2.55, 5.06, 42.55], [-1.37, 11.03, 42.45], [-1.38, 7.47, 42.33], [2.55, 4.47, 40.46], [2.55, 2.0, 40.37], [-1.38, 8.11, 40.28], [-1.38, 10.24, 40.12], [-3.37, 5.08, 39.4], [0.62, 5.08, 39.41], [-3.14, 7.35, 39.31], [0.38, 7.35, 39.31], [4.32, 4.33, 37.22], [0.79, 10.39, 37.22], [-3.34, 8.11, 37.14], [0.55, 8.12, 37.14], [-5.32, 7.21, 36.39], [2.56, 5.08, 36.24], [6.49, 5.03, 36.16], [-1.39, 7.49, 36.07], [2.54, 4.46, 34.19], [2.55, 2.0, 34.11], [-1.37, 8.11, 34.02], [-1.38, 10.24, 33.88], [-3.38, 5.09, 33.12], [0.59, 5.08, 33.12], [-3.14, 7.36, 33.05], [0.39, 7.36, 33.05], [4.29, 4.32, 30.97], [0.82, 10.35, 30.98], [-3.39, 8.09, 30.86], [0.64, 8.06, 30.84], [-5.32, 7.23, 29.98], [2.55, 5.08, 29.96], [-1.36, 10.99, 29.95], [-1.39, 7.43, 29.93], [2.58, 4.31, 27.96], [-5.33, 7.97, 27.47], [-1.41, 7.93, 27.84], [-1.34, 10.06, 27.66], [-3.3, 5.12, 27.31], [0.53, 4.94, 27.47], [-3.05, 7.23, 26.78], [0.36, 7.08, 27.01]], "relaxed_positions_A": [[-1.85, 6.35, 6.85], [2.41, 7.75, 7.65], [1.07, 9.29, 7.7], [3.54, 9.33, 7.91], [-5.75, 5.13, 8.25], [0.83, 6.88, 8.38], [-1.77, 6.92, 9.41], [-0.24, 8.72, 9.5], [-4.11, 4.82, 10.07], [1.17, 10.41, 10.3], [2.35, 6.12, 10.83], [1.16, 7.67, 11.04], [-1.37, 8.72, 11.5], [2.53, 10.09, 11.74], [-1.66, 6.13, 12.32], [-4.28, 5.47, 12.64], [0.0, 7.58, 13.04], [1.27, 9.55, 13.15], [-3.89, 3.14, 14.1], [0.0, 11.17, 14.22], [1.66, 7.23, 14.61], [-0.95, 6.57, 14.93], [2.62, 8.71, 15.4], [1.27, 10.03, 15.83], [-3.89, 4.94, 16.15], [0.0, 6.25, 16.58], [3.57, 8.4, 17.05], [0.95, 7.74, 17.36], [0.0, 9.85, 17.76], [-6.59, 5.76, 17.87], [-3.89, 5.41, 18.83], [2.62, 7.38, 18.94], [1.66, 9.5, 19.34], [-0.95, 8.83, 19.65], [-5.26, 4.97, 20.1], [-1.4, 6.14, 20.48], [1.37, 7.19, 20.83], [0.08, 8.54, 21.28], [-4.29, 4.55, 21.72], [0.93, 10.1, 22.04], [-2.63, 6.03, 22.39], [-1.46, 8.03, 22.29], [1.21, 7.79, 23.33], [2.54, 9.68, 23.63], [-6.27, 5.7, 24.13], [-3.77, 5.16, 24.36], [0.05, 7.06, 24.71], [-1.15, 8.56, 24.87], [-7.09, 6.35, 6.85], [-2.82, 7.75, 7.65], [3.69, 3.23, 7.7], [-1.7, 9.33, 7.91], [4.73, 5.13, 8.25], [-4.41, 6.88, 8.38], [0.85, 0.86, 9.41], [2.38, 2.66, 9.5], [-1.5, 10.87, 10.07], [3.79, 4.35, 10.3], [-2.89, 6.12, 10.83], [-4.08, 7.67, 11.04], [1.25, 2.66, 11.5], [5.15, 4.04, 11.74], [-6.9, 6.13, 12.32], [6.19, 5.47, 12.64], [-5.24, 7.58, 13.04], [3.89, 3.5, 13.15], [-1.27, 9.2, 14.1], [2.62, 5.12, 14.22], [-3.57, 7.23, 14.61], [-6.19, 6.57, 14.93], [-2.62, 8.71, 15.4], [3.89, 3.97, 15.83], [-1.27, 10.99, 16.15], [-5.24, 6.25, 16.58], [-1.66, 8.4, 17.05], [-4.28, 7.74, 17.36], [2.62, 3.79, 17.76], [3.89, 5.76, 17.87], [6.59, 5.41, 18.83], [-2.62, 7.38, 18.94], [4.28, 3.44, 19.34], [1.66, 2.78, 19.65], [5.21, 4.93, 20.11], [-6.6, 6.28, 20.57], [-3.98, 7.15, 20.81], [2.63, 2.47, 21.31], [-1.64, 10.78, 21.73], [3.59, 3.99, 22.0], [0.01, 0.09, 22.52], [1.3, 2.06, 22.67], [-3.83, 7.76, 23.37], [-2.5, 9.65, 23.53], [4.21, 5.57, 24.1], [6.77, 5.25, 24.33], [-4.78, 6.8, 24.72], [2.41, 2.29, 25.62], [3.39, 6.35, 6.85], [-0.2, 1.7, 7.65], [-1.55, 3.23, 7.7], [0.92, 3.27, 7.91], [-0.51, 5.13, 8.25], [6.07, 6.88, 8.38], [3.47, 6.92, 9.41], [-2.86, 2.66, 9.5], [1.12, 4.82, 10.07], [-1.45, 4.35, 10.3], [7.58, 6.12, 10.83], [-1.46, 1.61, 11.04], [3.87, 8.72, 11.5], [-0.09, 4.04, 11.74], [3.57, 6.13, 12.32], [0.95, 5.47, 12.64], [5.24, 7.58, 13.04], [-1.35, 3.5, 13.15], [1.35, 3.14, 14.1], [-2.62, 5.12, 14.22], [-0.95, 1.17, 14.61], [4.28, 6.57, 14.93], [0.0, 2.66, 15.4], [-1.35, 3.97, 15.83], [1.35, 4.94, 16.15], [5.24, 6.25, 16.58], [0.95, 2.34, 17.05], [-1.66, 1.68, 17.36], [-2.62, 3.79, 17.76], [-1.35, 5.76, 17.87], [1.35, 5.41, 18.83], [0.0, 1.33, 18.94], [-0.95, 3.44, 19.34], [-3.57, 2.78, 19.65], [0.01, 4.91, 20.1], [3.94, 6.31, 20.6], [-1.24, 1.25, 20.95], [-2.7, 2.46, 21.33], [0.97, 4.64, 21.76], [-1.66, 3.91, 22.08], [2.61, 6.08, 22.55], [3.93, 8.04, 22.76], [-1.22, 1.81, 23.79], [0.03, 3.73, 23.62], [-1.12, 5.67, 24.01], [1.39, 5.34, 24.41], [5.59, 6.69, 24.88], [2.46, 8.73, 25.62], [-3.6, 4.37, 43.6], [0.73, 4.37, 43.61], [4.42, 8.32, 42.92], [0.57, 2.27, 42.92], [2.49, 7.2, 42.74], [-5.37, 5.04, 42.6], [-1.43, 4.96, 42.5], [-1.44, 1.4, 42.39], [-5.37, 4.45, 40.52], [2.49, 8.04, 40.42], [-1.44, 2.03, 40.33], [-1.44, 4.16, 40.18], [4.43, 5.06, 39.46], [0.56, 11.11, 39.46], [4.66, 7.33, 39.36], [0.32, 1.27, 39.36], [-3.6, 4.31, 37.27], [0.73, 4.31, 37.27], [4.46, 8.09, 37.19], [0.49, 2.04, 37.2], [2.48, 7.19, 36.44], [-5.36, 5.06, 36.3], [-1.43, 5.01, 36.21], [-1.45, 1.41, 36.12], [-5.38, 4.44, 34.25], [2.49, 8.04, 34.16], [-1.43, 2.03, 34.08], [-1.44, 4.16, 33.93], [4.42, 5.07, 33.18], [0.53, 11.11, 33.18], [4.66, 7.34, 33.1], [0.33, 1.28, 33.1], [-3.61, 4.3, 31.01], [0.74, 4.32, 31.0], [4.38, 8.08, 30.92], [0.56, 2.04, 30.93], [2.5, 7.21, 29.94], [-5.37, 5.08, 30.05], [-1.45, 4.97, 29.97], [-1.45, 1.33, 29.99], [-5.38, 4.4, 28.01], [2.46, 8.1, 27.4], [-1.41, 1.83, 27.94], [-1.48, 3.95, 27.66], [4.53, 4.98, 27.42], [0.48, 11.13, 27.32], [4.71, 7.14, 26.91], [0.18, 1.13, 26.79], [4.26, 4.37, 43.6], [0.73, 10.43, 43.61], [-3.44, 8.32, 42.92], [0.57, 8.33, 42.92], [-5.37, 7.2, 42.74], [2.49, 5.04, 42.6], [-1.43, 11.01, 42.5], [-1.44, 7.45, 42.39], [2.49, 4.45, 40.52], [2.49, 1.98, 40.42], [-1.44, 8.09, 40.33], [-1.44, 10.22, 40.18], [-3.43, 5.06, 39.46], [0.56, 5.06, 39.46], [-3.2, 7.33, 39.36], [0.32, 7.33, 39.36], [4.26, 4.31, 37.27], [0.73, 10.37, 37.27], [-3.4, 8.09, 37.19], [0.49, 8.1, 37.2], [-5.38, 7.19, 36.44], [2.5, 5.06, 36.3], [6.43, 5.01, 36.21], [-1.45, 7.47, 36.12], [2.48, 4.44, 34.25], [2.49, 1.98, 34.16], [-1.43, 8.09, 34.08], [-1.44, 10.22, 33.93], [-3.44, 5.07, 33.18], [0.53, 5.06, 33.18], [-3.2, 7.34, 33.1], [0.33, 7.34, 33.1], [4.24, 4.31, 31.02], [0.75, 10.34, 31.02], [-3.45, 8.09, 30.92], [0.59, 8.06, 30.9], [-5.38, 7.21, 30.03], [2.5, 5.07, 30.02], [-1.42, 10.95, 29.99], [-1.45, 7.43, 29.94], [2.52, 4.29, 28.01], [-5.43, 7.96, 27.56], [-1.47, 7.91, 27.86], [-1.4, 10.04, 27.66], [-3.36, 5.03, 27.35], [0.48, 4.89, 27.47], [-3.16, 7.16, 26.87], [0.3, 7.04, 27.02]], "largest_force_eV_per_A": 0.058}, "notes_on_the_results": {"warnings": ["The joined cell has rearranged, moving an atom of F in CaZnF₄ by 1.5 Å, and another search could end elsewhere.", "The crystals have begun to react or mix, and the values include that. These atoms have lost at least half of their shortest bonds to their own crystal, and are bonded to the other: 1 F of CaZnF₄ (from Zn to Mg)."]}, "run_times": ["structure search with the learned potential PET-MAD and D3 (240 atoms): 846 s on 16 vCPUs (AMD EPYC).", "r²SCAN+rVV10 potentials and edges of a bulk crystal in our DFT code, 2 runs (12 to 16 atoms): 9 to 19 s each on 16 vCPUs (AMD EPYC, Intel Xeon).", "HSE06 band edges of a bulk crystal in our DFT code, 2 runs (12 to 16 atoms): 11 to 22 s each on 16 vCPUs (AMD EPYC, Intel Xeon).", "r²SCAN+rVV10 relaxation of a slab in our DFT code, 5 runs (96 to 240 atoms): 78 to 1,624 s each on 16 vCPUs (AMD EPYC, Intel Xeon).", "r²SCAN+rVV10 single point of a slab in our DFT code, 5 runs (96 to 240 atoms): 55 to 247 s each on 16 vCPUs (Intel Xeon)."]}